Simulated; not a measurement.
{"series": "Core-level shifts of the host's atoms around an interstitial guest in monoclinic ZrO₂", "what_changes": "the guest and the charge, and with them at times the shape or the kind of site", "about": "These values are gathered from the members' own records, and the series may have further members that aren't given here. A pair of members is compared in the methods that have both. The methods disagree on it if two put it in opposite orders, each by more than any stated margin, and it's otherwise too close to tell if one is within that margin. Signs are counted likewise. A percentage is null where the mean size is within the margin. Agreement between methods doesn't show that they're right.", "quantities": [{"quantity": "the O 1s shift of any O that is bonded to H, or else of the defect's own O, or else of the one whose bonds it changes most, or if our count of bonds finds none, of the one within 5.5 Å that has the largest initial-state shift, against its own site in the perfect crystal (or, if it's on none, the mean of the sites), in eV", "methods_and_checks": ["Each is a ΔSCF shift in VASP, with a whole core hole, on r²SCAN's structure in a cell of 144 sites, and is positive for a higher binding energy. A small v is a vacancy. This method missed its lab check: r²SCAN's shifts of hosts' atoms were a mean 56% off those measured for the same bonds at surfaces, at interfaces and in films, mostly too large at charged defects and too small at neutral ones, and its shifts of guests were 89% off. That of Si–H in silicon had the wrong sign, and no metal's line was checked."], "members": [{"member": "C_i(+2)", "note": "The O is on or near a site of its own, 1.3 Å from the nearest part of the defect, and has 1 C at 1.31 Å and 3 Zr at 2.27 to 2.50 Å.", "r²SCAN": 3.46, "HSE06": 3.58, "PBEsol": 3.32}, {"member": "C_i(+4)", "note": "The O is on or near a site of its own, 1.3 Å from the nearest part of the defect, and has 1 C at 1.29 Å and 3 Zr at 2.28 to 2.39 Å.", "r²SCAN": 4.33, "HSE06": 4.47, "PBEsol": 4.08}, {"member": "F_i(-1)", "note": "The O is on or near a site of its own, 2.3 Å from the nearest part of the defect, and has 3 Zr at 2.07 to 2.14 Å, 1 F at 2.28 Å and 2 O at 2.48 to 2.65 Å. It was chosen for its initial-state shift.", "r²SCAN": -0.53, "HSE06": -0.53, "PBEsol": -0.49}, {"member": "H_i(+1)", "note": "The O is on or near a site of its own, 1.0 Å from the nearest part of the defect, and has 1 H at 0.98 Å, 3 Zr at 2.21 to 2.30 Å and 1 O at 2.61 Å.", "r²SCAN": 2.41, "HSE06": 2.48, "PBEsol": 2.23}, {"member": "H_i(-1)", "note": "The O is on or near a site of its own, 2.2 Å from the nearest part of the defect, and has 4 Zr at 2.10 to 2.32 Å. It was chosen for its initial-state shift.", "r²SCAN": -0.5, "HSE06": -0.53, "PBEsol": -0.47}, {"member": "N_i(+1)", "note": "The O is on or near a site of its own, 1.5 Å from the nearest part of the defect, and has 1 N at 1.46 Å and 3 Zr at 2.15 to 2.39 Å.", "r²SCAN": 2.35, "HSE06": 2.42, "PBEsol": 2.32}, {"member": "N_i(-1)", "note": "The O is on or near a site of its own, 1.5 Å from the nearest part of the defect, and has 1 N at 1.49 Å and 3 Zr at 2.21 to 2.28 Å. The site of O that holds N and O is of kind 2 of 2, which has 3 Zr at 2.05 to 2.16 Å in the perfect crystal.", "r²SCAN": 1.43, "HSE06": 1.41, "PBEsol": 1.49}], "agreement": {"margin": 0.1, "all methods": {"on_each_member's_sign": {"agree": 7, "disagree": 0}, "on_each_pair's_order": {"agree": 19, "disagree": 0, "too_close_to_tell": 2}}, "HSE06 against r²SCAN": {"on_each_member's_sign": {"agree": 7, "disagree": 0}, "on_each_pair's_order": {"agree": 19, "disagree": 0, "too_close_to_tell": 2}, "mean_difference": 0.05, "mean_absolute_difference_as_percent_of_the_mean_size": 3.0, "mean_absolute_difference_in_changes_between_members_as_percent_of_their_mean_size": 3.7}, "PBEsol against r²SCAN": {"on_each_member's_sign": {"agree": 7, "disagree": 0}, "on_each_pair's_order": {"agree": 19, "disagree": 0, "too_close_to_tell": 2}, "mean_difference": -0.0671, "mean_absolute_difference_as_percent_of_the_mean_size": 4.9, "mean_absolute_difference_in_changes_between_members_as_percent_of_their_mean_size": 6.6}}}, {"quantity": "the Zr 3d shift of the defect's own Zr, or else of the one whose bonds it changes most, or if our count of bonds finds none, of the one within 5.5 Å that has the largest initial-state shift, against its own site in the perfect crystal (or, if it's on none, the mean of the sites), in eV", "methods_and_checks": ["Each is a ΔSCF shift in VASP, with a whole core hole, on r²SCAN's structure in a cell of 144 sites, and is positive for a higher binding energy. A small v is a vacancy. This method missed its lab check: r²SCAN's shifts of hosts' atoms were a mean 56% off those measured for the same bonds at surfaces, at interfaces and in films, mostly too large at charged defects and too small at neutral ones, and its shifts of guests were 89% off. That of Si–H in silicon had the wrong sign, and no metal's line was checked."], "members": [{"member": "C_i(+2)", "note": "The Zr is on or near a site of its own, 2.6 Å from the nearest part of the defect, and has 7 O at 2.03 to 2.28 Å and 1 C at 2.64 Å.", "r²SCAN": 0.64, "HSE06": 0.69, "PBEsol": 0.61}, {"member": "C_i(+4)", "note": "The Zr is on or near a site of its own, 2.8 Å from the nearest part of the defect, and has 7 O at 2.00 to 2.54 Å and 1 C at 2.76 Å.", "r²SCAN": 0.98, "HSE06": 1.05, "PBEsol": 0.95}, {"member": "F_i(-1)", "note": "The Zr is on or near a site of its own, 2.4 Å from the nearest part of the defect, and has 7 O at 2.07 to 2.36 Å and 1 F at 2.44 Å. A list of an atom's neighbours stops at twelve or fourteen, and may skip mere contacts, so more atoms can lie within its range of lengths. Another Zr's initial-state shift in r²SCAN is the other way, -0.25 eV against this one's +0.18.", "r²SCAN": 0.11, "HSE06": 0.12, "PBEsol": 0.09}, {"member": "H_i(+1)", "note": "The Zr is on or near a site of its own, 2.7 Å from the nearest part of the defect, and has 7 O at 2.04 to 2.25 Å. It was chosen for its initial-state shift.", "r²SCAN": 0.36, "HSE06": 0.38, "PBEsol": 0.34}, {"member": "H_i(-1)", "note": "The Zr is on or near a site of its own, 2.0 Å from the nearest part of the defect, and has 1 H at 2.00 Å and 7 O at 2.07 to 2.36 Å.", "r²SCAN": -0.52, "HSE06": -0.58, "PBEsol": -0.51}, {"member": "N_i(+1)", "note": "The Zr is on or near a site of its own, 2.5 Å from the nearest part of the defect, and has 7 O at 2.07 to 2.33 Å and 1 N at 2.47 Å.", "r²SCAN": 0.09, "HSE06": 0.09, "PBEsol": 0.08}, {"member": "N_i(+3)", "note": "The Zr is on or near a site of its own, 2.7 Å from the nearest part of the defect, and has 7 O at 2.00 to 2.34 Å and 1 N at 2.70 Å.", "r²SCAN": 0.84, "HSE06": 0.92, "PBEsol": 0.8}, {"member": "N_i(-1)", "note": "The Zr is on or near a site of its own, 2.1 Å from the nearest part of the defect, and has 1 N at 2.11 Å and 7 O at 2.12 to 2.32 Å. The site of O that holds N and O is of kind 2 of 2, which has 3 Zr at 2.05 to 2.16 Å in the perfect crystal.", "r²SCAN": -0.55, "HSE06": -0.58, "PBEsol": -0.52}], "agreement": {"margin": 0.1, "all methods": {"on_each_member's_sign": {"agree": 6, "disagree": 0, "too_close_to_tell": 2}, "on_each_pair's_order": {"agree": 26, "disagree": 0, "too_close_to_tell": 2}}, "HSE06 against r²SCAN": {"on_each_member's_sign": {"agree": 7, "disagree": 0, "too_close_to_tell": 1}, "on_each_pair's_order": {"agree": 26, "disagree": 0, "too_close_to_tell": 2}, "mean_difference": 0.0175, "mean_absolute_difference_as_percent_of_the_mean_size": 7.8, "mean_absolute_difference_in_changes_between_members_as_percent_of_their_mean_size": 8.4}, "PBEsol against r²SCAN": {"on_each_member's_sign": {"agree": 6, "disagree": 0, "too_close_to_tell": 2}, "on_each_pair's_order": {"agree": 26, "disagree": 0, "too_close_to_tell": 2}, "mean_difference": -0.0137, "mean_absolute_difference_as_percent_of_the_mean_size": 4.6, "mean_absolute_difference_in_changes_between_members_as_percent_of_their_mean_size": 3.9}}}]}